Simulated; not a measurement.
{"formula": "FrCuPaS3", "space_group": "Cmcm", "property": "Bader charges", "method": {"name": "r²SCAN+rVV10, with Bader's analysis of the density", "program": "our DFT code", "known_error": "In our tests on over 100 crystals, our DFT code's and VASP's mean charges of an element differed by 0.01 e in the median, and by about 0.3 e at most, in perchlorates, where our DFT code's match a calculation with all the electrons."}, "notes": ["A Bader charge is not an oxidation state: in a salt it's usually smaller, and in an alloy it also counts how the atoms share the space.", "Our own script averages the atoms' charges, and gives any maximum of the density on a bond between two like atoms of a non-metal or metalloid to those atoms.", "The values leave out spin–orbit coupling.", "The remaining notes are on the crystal's structure and ground state.", "Nearly all the compounds of Fr from which the hull is built are copies of like elements' compounds, so a missing competing phase is likelier than usual.", "Few compounds of Pa have been made, so a missing competing phase is likelier than usual.", "A partly filled 5f shell has several states in r²SCAN, and a calculation can end in one that is up to 0.1 eV per atom above the lowest, with another gap and another ranking of the magnetic orders.", "r²SCAN puts the filled 5f levels of protactinium too high and the empty ones too low, so the real gap may be much wider than r²SCAN's.", "With spin–orbit coupling a gap in r²SCAN+rVV10 is usually too narrow, so it needn't be nearer the real one than the gap without.", "r²SCAN+rVV10 can choose the wrong magnetic order, or give one to a crystal that really has none."], "caution": "The crystal's structure or ground state is in some doubt; see the notes after the results.", "structure": {"cell": {"a": 4.044, "b": 15.476, "c": 10.437}, "sites": [["Fr", "4c", 0, 0.2604, 0.25], ["Cu", "4c", 0, 0.5346, 0.25], ["Pa", "4a", 0, 0, 0], ["S", "4c", 0, 0.9497, 0.25], ["S", "8f", 0, 0.3871, 0.5614]], "relaxed_in": "r²SCAN+rVV10", "starting_structure": "a guess, made by putting other elements into another crystal's structure, with its cell estimated from like compounds, by learned potentials and a fit to DFT's volumes"}, "values": {"mean_charges_e": {"Fr": 0.83, "Cu": 0.44, "Pa": 2.19, "S": -1.15}, "mean_basin_volumes_Å3": {"Fr": 40.4, "Cu": 13.7, "Pa": 19.9, "S": 29.8}}, "ground_state": {"method": "r²SCAN+rVV10", "program": "our DFT code", "energy_above_hull_meV_per_atom": 0, "magnetic_order": "antiferromagnetic"}, "notes_on_the_results": {"notes": ["The remaining notes are on the crystal's structure and ground state.", "The ground state's moments on protactinium are the spins alone, without the orbital moments that spin–orbit coupling brings. The real moments on protactinium, and their order, may be quite different, or they may vanish.", "The ground state's band edges weren't searched for again with spin–orbit coupling, so its gap with that may be too wide."]}, "run_times": {"this_property": ["Our DFT code, r²SCAN+rVV10 single point with Bader charges (24 atoms, 60 k-points, spin-polarised): 4.8 min on 16 vCPUs (Intel Xeon)."]}}